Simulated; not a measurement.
{"series": "The wires of HfSi2 (C49) along [001]", "what_changes": "the diameter, and with it the cross-section's shape and any surplus element", "about": "These values are gathered from the members' own records, and the series may have further members that aren't given here. A pair of members is compared in the methods that have both. The methods disagree on it if two put it in opposite orders, each by more than any stated margin, and it's otherwise too close to tell if one is within that margin. Signs are counted likewise. A percentage is null where the mean size is within the margin. Agreement between methods doesn't show that they're right.", "quantities": [{"quantity": "the ballistic conductance per area along [001], in 1/(fΩ m²)", "methods_and_checks": [{"for": ["0.41 nm, of HfSi2", "0.58 nm, of Hf2Si4", "0.82 nm, of Hf4Si8", "1.30 nm, of Hf10Si20", "1.54 nm, of Hf14Si28"], "about": "Plane-wave DFT in VASP, for perfect, free-standing cuts through the crystal, relaxed in r²SCAN in their shortest repeat, and scaled to each other method's lattice. PBEsol+SOC has spin–orbit coupling. Sizes are nominal. The ballistic conductance counts the open channels at 300 K, and isn't a resistivity. It hasn't been checked against measurements."}, {"for": ["0.92 nm, of Hf5Si10"], "about": "Plane-wave DFT in VASP, for perfect, free-standing cuts through the crystal, relaxed in r²SCAN in their shortest repeat, and scaled to each other method's lattice. Sizes are nominal. The ballistic conductance counts the open channels at 300 K, and isn't a resistivity. It hasn't been checked against measurements."}], "members": [{"member": "0.41 nm, of HfSi2", "note": "It has moments in r²SCAN, unlike the bulk in these runs. r²SCAN tends to overestimate a metal's moments, so they may be too large or spurious. The methods differ by over half on the largest moment, which is part of their spread. In r²SCAN two starts ended in different states of the spins, and this is the lowest that we found. In r²SCAN and PBEsol+SOC the conductance changes by over half within 0.1 eV of the chemical potential, so a small error in the levels would move it much. In PBEsol it has a gap, so only thermal carriers conduct, and their number is very unsure, as these functionals usually underestimate gaps. The work function is then counted from within that gap. In RPBE two starts ended in different states of the spins. ", "r²SCAN": 0.733, "PBEsol": 0.837, "RPBE": 1.23, "PBEsol+SOC": 0.902}, {"member": "0.58 nm, of Hf2Si4", "note": "It has moments in r²SCAN, unlike the bulk in these runs. r²SCAN tends to overestimate a metal's moments, so they may be too large or spurious. The largest moment in r²SCAN was 0.40 μB in the relaxation, and 0.02 μB in a final run from those moments, with a narrower smearing and fewer k-points, so the moments are unsure. The methods differ by over half on the largest moment, which is part of their spread. In r²SCAN two starts ended in different states of the spins. In RPBE a start from larger moments didn't settle or gave no result.", "r²SCAN": 0.685, "PBEsol": 1.47, "RPBE": 1.42, "PBEsol+SOC": 1.27}, {"member": "0.82 nm, of Hf4Si8", "note": "It has moments in r²SCAN, unlike the bulk in these runs. r²SCAN tends to overestimate a metal's moments, so they may be too large or spurious. The methods differ by over half on the largest moment, which is part of their spread. In r²SCAN two starts ended in different states of the spins, and this is the lowest that we found. In RPBE two starts ended in different states of the spins. ", "r²SCAN": 0.434, "PBEsol": 0.538, "RPBE": 0.437, "PBEsol+SOC": 0.511}, {"member": "0.92 nm, of Hf5Si10", "note": "An atom moved by 1.5 Å from the ideal cut, so this has partly rebuilt itself, and may no longer have the named faces or the crystal's packing. It has moments in r²SCAN, unlike the bulk in these runs. r²SCAN tends to overestimate a metal's moments, so they may be too large or spurious. In r²SCAN the conductance changes by over half within 0.1 eV of the chemical potential, so a small error in the levels would move it much.", "r²SCAN": 0.202, "PBEsol": 0.284, "RPBE": 0.242}, {"member": "1.30 nm, of Hf10Si20", "r²SCAN": 0.345, "PBEsol": 0.361, "RPBE": 0.349, "PBEsol+SOC": 0.338}, {"member": "1.54 nm, of Hf14Si28", "note": "An atom moved by 1.0 Å from the ideal cut, so this has partly rebuilt itself, and may no longer have the named faces or the crystal's packing.", "r²SCAN": 0.235, "PBEsol": 0.243, "RPBE": 0.221, "PBEsol+SOC": 0.234}], "agreement": {"margin": 0.01, "all methods": {"on_each_member's_sign": {"agree": 6, "disagree": 0}, "on_each_pair's_order": {"agree": 13, "disagree": 2}}, "PBEsol against r²SCAN": {"on_each_member's_sign": {"agree": 6, "disagree": 0}, "on_each_pair's_order": {"agree": 13, "disagree": 2}, "mean_difference": 0.183, "mean_absolute_difference_as_percent_of_the_mean_size": 41.7, "mean_absolute_difference_in_changes_between_members_as_percent_of_their_mean_size": 101.9}, "RPBE against r²SCAN": {"on_each_member's_sign": {"agree": 6, "disagree": 0}, "on_each_pair's_order": {"agree": 13, "disagree": 2}, "mean_difference": 0.211, "mean_absolute_difference_as_percent_of_the_mean_size": 49.1, "mean_absolute_difference_in_changes_between_members_as_percent_of_their_mean_size": 128.6}, "PBEsol+SOC against r²SCAN": {"on_each_member's_sign": {"agree": 5, "disagree": 0}, "on_each_pair's_order": {"agree": 9, "disagree": 1}, "mean_difference": 0.165, "mean_absolute_difference_as_percent_of_the_mean_size": 34.5, "mean_absolute_difference_in_changes_between_members_as_percent_of_their_mean_size": 101.3}}}, {"quantity": "the excess energy over the bulk and any surplus element, for the nominal surface, in J/m²", "methods_and_checks": [{"for": ["0.41 nm, of HfSi2", "0.58 nm, of Hf2Si4", "0.82 nm, of Hf4Si8", "1.30 nm, of Hf10Si20", "1.54 nm, of Hf14Si28"], "about": "Plane-wave DFT in VASP, for perfect, free-standing cuts through the crystal, relaxed in r²SCAN in their shortest repeat, and scaled to each other method's lattice. PBEsol+SOC has spin–orbit coupling. Sizes are nominal. The ballistic conductance counts the open channels at 300 K, and isn't a resistivity. It hasn't been checked against measurements."}, {"for": ["0.92 nm, of Hf5Si10"], "about": "Plane-wave DFT in VASP, for perfect, free-standing cuts through the crystal, relaxed in r²SCAN in their shortest repeat, and scaled to each other method's lattice. Sizes are nominal. The ballistic conductance counts the open channels at 300 K, and isn't a resistivity. It hasn't been checked against measurements."}], "members": [{"member": "0.41 nm, of HfSi2", "note": "It has moments in r²SCAN, unlike the bulk in these runs. r²SCAN tends to overestimate a metal's moments, so they may be too large or spurious. The methods differ by over half on the largest moment, which is part of their spread. In r²SCAN two starts ended in different states of the spins, and this is the lowest that we found. In r²SCAN and PBEsol+SOC the conductance changes by over half within 0.1 eV of the chemical potential, so a small error in the levels would move it much. In PBEsol it has a gap, so only thermal carriers conduct, and their number is very unsure, as these functionals usually underestimate gaps. The work function is then counted from within that gap. In RPBE two starts ended in different states of the spins. ", "r²SCAN": 2.33, "PBEsol": 2.48, "RPBE": 2.01}, {"member": "0.58 nm, of Hf2Si4", "note": "It has moments in r²SCAN, unlike the bulk in these runs. r²SCAN tends to overestimate a metal's moments, so they may be too large or spurious. The largest moment in r²SCAN was 0.40 μB in the relaxation, and 0.02 μB in a final run from those moments, with a narrower smearing and fewer k-points, so the moments are unsure. The methods differ by over half on the largest moment, which is part of their spread. In r²SCAN two starts ended in different states of the spins. In RPBE a start from larger moments didn't settle or gave no result.", "r²SCAN": 1.72, "PBEsol": 1.88, "RPBE": 1.46}, {"member": "0.82 nm, of Hf4Si8", "note": "It has moments in r²SCAN, unlike the bulk in these runs. r²SCAN tends to overestimate a metal's moments, so they may be too large or spurious. The methods differ by over half on the largest moment, which is part of their spread. In r²SCAN two starts ended in different states of the spins, and this is the lowest that we found. In RPBE two starts ended in different states of the spins. ", "r²SCAN": 2.1, "PBEsol": 2.25, "RPBE": 1.8}, {"member": "0.92 nm, of Hf5Si10", "note": "An atom moved by 1.5 Å from the ideal cut, so this has partly rebuilt itself, and may no longer have the named faces or the crystal's packing. It has moments in r²SCAN, unlike the bulk in these runs. r²SCAN tends to overestimate a metal's moments, so they may be too large or spurious. In r²SCAN the conductance changes by over half within 0.1 eV of the chemical potential, so a small error in the levels would move it much.", "r²SCAN": 2.0, "PBEsol": 2.16, "RPBE": 1.71}, {"member": "1.30 nm, of Hf10Si20", "r²SCAN": 1.87, "PBEsol": 2.04, "RPBE": 1.58}, {"member": "1.54 nm, of Hf14Si28", "note": "An atom moved by 1.0 Å from the ideal cut, so this has partly rebuilt itself, and may no longer have the named faces or the crystal's packing.", "r²SCAN": 1.89, "PBEsol": 2.06, "RPBE": 1.61}], "agreement": {"margin": 0.03, "all methods": {"on_each_member's_sign": {"agree": 6, "disagree": 0}, "on_each_pair's_order": {"agree": 14, "disagree": 0, "too_close_to_tell": 1}}, "PBEsol against r²SCAN": {"on_each_member's_sign": {"agree": 6, "disagree": 0}, "on_each_pair's_order": {"agree": 14, "disagree": 0, "too_close_to_tell": 1}, "mean_difference": 0.16, "mean_absolute_difference_as_percent_of_the_mean_size": 8.1, "mean_absolute_difference_in_changes_between_members_as_percent_of_their_mean_size": 4.2}, "RPBE against r²SCAN": {"on_each_member's_sign": {"agree": 6, "disagree": 0}, "on_each_pair's_order": {"agree": 14, "disagree": 0, "too_close_to_tell": 1}, "mean_difference": -0.29, "mean_absolute_difference_as_percent_of_the_mean_size": 14.6, "mean_absolute_difference_in_changes_between_members_as_percent_of_their_mean_size": 9.4}}}]}